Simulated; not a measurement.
{"what": "One Ar atom of 25 eV hits Si(110), with one H on each top Si atom, along the normal, as an ion from a plasma would", "aimed_at": "point 1 of an evenly scattered sequence", "series": "Other records change one of the energy, the projectile, the angle, the aim and the surface.", "method": "Born–Oppenheimer dynamics on r²SCAN forces from plane-wave PAW DFT in VASP, at a cutoff of 400 eV, with the PAW files Si_GW, H_GW and Ar_GW, the Γ point, Gaussian smearing of 0.08 eV and no dipole correction. Our script moved the atoms by velocity Verlet, with a varying time step. The slab was relaxed in r²SCAN, to forces of 0.02 eV/Å, and starts at rest, with no thermal or zero-point motion. The Ar arrives as a neutral atom with 25 eV far from the surface, and stands for an ion that has been neutralised on its way in. The atoms at the slab's back are on weak springs, with friction and a mass of at least 16 daltons, so that they take up the shock as a deep solid would. Atoms over 6.3 Å to the side of the first contact have a weaker friction, which takes up what would have spread sideways, unless the projectile has touched them or they're off their sites. Spin-polarised states are tried as atoms come loose. They're also tried every 70 steps while a bond is broken. From 398 fs on, up to 32 more trials come every four steps while a recoil of B, C, N, O, S, Se, Mo or W that has been torn from its bonds has no moment, or has come back with a high spin (when a lower one is tried), and up to 20 of them every ten steps while a bond is broken and there's no spin. A torn recoil counts as loose. If a trial's state is lower, and the atom or group that gains the moment is loose, that gets the difference back as motion, having been pulled back by too high a state. Otherwise the difference is lost. Whatever comes clear of the slab is taken out of the cell, and its energy is corrected for the rest of its way by calculating it and the slab apart. The run ends 60 fs after the last atom had 1 eV or was on its way out, or at a limit of time or steps. It goes on for up to 510 fs after the hardest collision while a halogen, or a projectile heavier than He, is driven in and most of the energy is potential, since it may then rebound. If a bond has changed, an atom other than H is over 2 Å from its place, or the slab has gained or lost an atom, it's then relaxed with its back held, which is a sudden quench.", "surface": "The slab was cut from the bulk crystal, with 5 atomic layers and an H-capped back. The lowest layer and its H are held. For this impact it was repeated sideways, to 2 times the area and thickened by 1.9 Å of its crystal. The cell is Si₁₄₄H₄₈, over 251 Å², and 12.0 Å thick. Here only 48 atoms count as its back, and the rest are free.", "known_errors": "This is one trajectory, and no yield or mean. The first collision changes smoothly with the aim and the energy, but what leaves and what damage stays can change wholly with a shift of a few tenths of an Å, as a real surface's vibrations would bring. The surface is undamaged, where one under a plasma is soon disordered. The electrons stay in their ground state, so an ion's neutralisation energy and any heating of the electrons are left out. Along the part of its path that lies no more than 1 Å outside the slab, Lindhard and Scharff's formula puts the projectile's loss to them at 1.4 eV (6% of its energy), which is only a rough guide for so slow an atom. The usual cells' sizes and frictions were tested with the learned potential NEP89 and a ZBL repulsion, on 780 impacts of Ar at 25 to 75 eV on 13 surfaces, against cells of about 800 to 1,500 atoms, which for the amorphous ones were wider but no deeper. The projectile's fate was the same in 97%, and the energy that it kept differed by a mean 0.4% of the impact's. Where either cell lost an atom off its top, both lost as many in about 70%. The counts of broken bonds differed by 28% of their mean. This sort of impact hasn't been checked against measurements.", "depths": "Depths count down from the host's top, which is the highest atom of its own elements in the slab at rest, outside any loose molecule, and are negative above that. Bonds are judged by distance.", "first_atoms_near_the_line_of_flight_in_r²SCAN": [{"atom": "H", "depth_Å": -1.21, "off_the_line_by_Å": 1.3, "bonded_to": "1 Si", "its_shortest_bond_Å": 1.5, "Bader_charge_e": -0.61}, {"atom": "Si", "depth_Å": 0.0, "off_the_line_by_Å": 1.31, "bonded_to": "3 Si and 1 H", "its_shortest_bond_Å": 1.5, "Bader_charge_e": 0.6}, {"atom": "Si", "depth_Å": 0.0, "off_the_line_by_Å": 1.92, "bonded_to": "3 Si and 1 H", "its_shortest_bond_Å": 1.5, "Bader_charge_e": 0.7}, {"atom": "Si", "depth_Å": 1.91, "off_the_line_by_Å": 1.54, "bonded_to": "4 Si", "its_shortest_bond_Å": 2.35}], "outcome_in_r²SCAN": "The Ar is reflected, and keeps 1.97 eV (7.9% of its energy). Nothing else leaves within 435 fs. Once relaxed, atoms of the slab that have moved by over 1 Å: 1 Si and 2 H (the deepest began level with the host's top). The furthest move is 2.18 Å. Bonds between its remaining atoms that are broken: 1 Si–H and 1 Si–Si. New ones: 4 Si–Si and 1 Si–H (1.48 to 2.67 Å).", "the_trajectory_in_r²SCAN": {"fs": 435, "steps": 392, "the_projectile's_greatest_depth_Å": 1.16, "its_closest_approaches_Å": {"H": 1.99, "Si": 1.78}, "falls_to_a_lower_electronic_state": ["0.07 eV at 93 fs", "0.06 eV at 253 fs"], "what_came_clear": [{"what": "Ar", "through": "the top", "clear_after_fs": 376, "kinetic_energy_far_away_eV": 1.97, "degrees_from_the_normal": 19, "turned_by_degrees": 161, "cost_of_the_rest_of_its_way_when_taken_out_eV": 0.01}], "greatest_kinetic_energy_of_one_of_the_slab's_atoms_eV": {"Si": {"in_the_trajectory": 3.4, "from_a_head-on_collision_of_two_free_atoms": 24.24}, "H": {"in_the_trajectory": 0.97, "from_a_head-on_collision_of_two_free_atoms": 2.4}}, "where_the_energy_is_at_the_end_eV": {"the_motion_of_all_that_left": 1.97, "the_motion_of_all_that_stayed": 6.92, "potential_energy": 11.26, "taken_up_by_friction": 4.92, "lost_in_changes_of_electronic_state": 0.13, "lost_by_the_total's_error": -0.19}, "some_steps": {"columns": ["fs", "the projectile's depth, Å", "its kinetic energy, eV", "its nearest atom, Å", "the slab's kinetic energy, eV", "the potential energy, eV"], "rows": [[1.2, -3.89, 25.01, "H 2.97", 0.0, -0.01], [7.1, -3.24, 24.88, "H 2.42", 0.0, 0.11], [13.1, -2.59, 24.07, "H 2.03", 0.1, 0.82], [19.2, -1.94, 21.86, "H 2.11", 0.74, 2.38], [25.9, -1.28, 18.02, "Si 1.96", 0.85, 6.13], [34.1, -0.59, 12.96, "Si 1.87", 2.87, 9.17], [42.4, -0.02, 11.69, "Si 2.23", 4.77, 8.51], [50.9, 0.48, 10.06, "Si 2.18", 4.9, 10.02], [61.2, 0.93, 3.65, "Si 1.78", 6.21, 15.15], [102.8, 1.07, 0.66, "Si 2.71", 6.06, 18.16], [207.5, 0.27, 0.76, "H 2.52", 6.21, 16.93], [304.3, -1.92, 1.9, "H 2.64", 7.92, 12.85], [365.3, -3.69, 1.98, "H 3.17", 7.63, 12.13], [406.2, null, null, null, 6.83, 12.03]]}}, "the_hardest_collision": {"about": "The step with the greatest force on the projectile, before anything had left. Its potential energy counts from the slab at rest and the projectile far away, and is a single point in each method on r²SCAN's structures. ", "fs": 61.2, "depth_Å": 0.93, "nearest_atom": "Si", "distance_Å": 1.78, "r²SCAN_force_eV_per_Å": 16.3, "the_projectile's_kinetic_energy_eV": 3.65, "potential_energy_eV": {"r²SCAN": 15.15, "r²SCAN+rVV10": 14.9, "PBEsol": 13.64, "RPBE": 15.41}, "the_methods'_spread": "1.77 eV, which is 7% of the impact's energy"}, "afterwards": {"about": "The slab was relaxed in r²SCAN to forces of 0.07 eV/Å, which can leave a few tenths of an eV of strain. The lasting energy is that of this slab, and of each atom or group that was taken out, relaxed and at rest, over the untouched slab's and the free projectile's. The other methods' are single points on r²SCAN's structures. One k-point couples the damage to its periodic images, so each method's value includes +0.04 eV, by which a shifted 2×2 mesh changes r²SCAN's on the same structures.", "lasting_energy_eV (negative is downhill)": {"r²SCAN": 4.03, "r²SCAN+rVV10": 4.0, "PBEsol": 3.31, "RPBE": 3.64}, "methods_on_its_sign": "they agree", "starting_places_with_no_like_atom_within_1_Å": "1 Si and 2 H", "the_furthest_moves_of_over_1_Å": ["Si from 1.23 -0.45 0.00 to 2.88 -0.62 -1.41", "H from 1.23 0.43 1.21 to 0.35 -1.19 0.47", "H from 3.15 -2.66 1.21 to 2.19 -1.64 0.83"]}, "starting_structure": {"about": "36 atoms at and beneath the first contact, relaxed in r²SCAN. All places are in Cartesian Å, with x and y from the aim, and z from the host's top. The line of flight crosses x = y = 0 at z = 3.21.", "cell": [[11.531, 10.872, 0.0], [-11.531, 10.872, 0.0], [0.0, 0.0, 26.0]], "r²SCAN_gap_on_these_k-points_eV": 1.18, "atoms": ["H 1.23 0.43 1.21", "H -0.69 -2.66 1.21", "H -0.69 2.77 1.21", "H 3.15 -2.66 1.21", "H 3.15 2.77 1.21", "H 5.07 0.43 1.21", "H 1.22 -5.01 1.21", "H -4.54 -2.66 1.21", "H -4.54 2.78 1.21", "H -2.61 -5.01 1.21", "H -2.62 0.44 1.21", "Si 1.23 -0.45 0.00", "Si -0.69 -1.79 0.00", "Si 3.15 -1.79 0.00", "Si -0.69 3.65 0.00", "Si 3.15 3.65 0.00", "Si -4.54 -1.79 0.00", "Si 5.07 -0.45 0.00", "Si 1.23 4.99 0.00", "Si -2.61 4.99 0.00", "Si -2.62 -0.45 0.00", "Si 1.23 0.92 -1.91", "Si -0.69 2.28 -1.91", "Si -0.69 -3.16 -1.91", "Si 3.15 2.28 -1.91", "Si 3.15 -3.16 -1.91", "Si 1.23 -4.51 -1.91", "Si -4.54 2.28 -1.91", "Si 5.07 0.92 -1.91", "Si -2.62 -4.51 -1.91", "Si -2.62 0.92 -1.91", "Si 1.23 -0.44 -3.83", "Si -0.69 -1.80 -3.83", "Si 3.15 -1.80 -3.83", "Si -0.69 3.64 -3.83", "Si -2.62 -0.44 -3.83"]}, "run_times": ["r²SCAN relaxation in VASP (192 atoms): 726 s on 32 vCPUs (AMD EPYC).", "single points of a free atom or molecule in VASP, in several spin states (r²SCAN) (1 atoms): 32 s on 16 vCPUs (AMD EPYC).", "a leg of a r²SCAN trajectory in VASP, 7 runs (193 atoms): 7,222 to 7,786 s each on 32 vCPUs (AMD EPYC, Intel Xeon).", "r²SCAN relaxation in VASP, after an impact (192 atoms): 1,203 s on 32 vCPUs (AMD EPYC).", "single points in VASP (r²SCAN, r²SCAN+rVV10, PBEsol, RPBE), 3 runs (192 to 193 atoms): 423 to 506 s each on 32 vCPUs (AMD EPYC).", "single points of a free atom or molecule in VASP, in several spin states (r²SCAN, r²SCAN+rVV10, PBEsol, RPBE) (1 atoms): 54 s on 16 vCPUs (AMD EPYC).", "single point in VASP (r²SCAN), 2 runs (192 atoms): 430 to 495 s each on 32 vCPUs (Intel Xeon).", "r²SCAN single point in VASP, with Bader's charges by critic2 (192 atoms): 354 s on 32 vCPUs (AMD EPYC)."]}